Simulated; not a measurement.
{"material": "Pmn2₁ Cu₂CdGeS₄(010) on Fm-3m CaS(100)", "family": "junctions of semiconductors and insulators", "design": {"substrate": "CaS", "film": "Cu2CdGeS4", "fit": 1}, "method": "One abrupt interface between two stoichiometric slabs in vacuum, at 0 K, with the film strained to the substrate. Indices are on the axes of each space group's standard setting. Each crystal was relaxed beforehand in r²SCAN+rVV10 in VASP. The learned potential PET-MAD ranked its faces and endings, and with D3 chose the arrangement, and but for magnetic metals and some other magnets set the film's thinning and inner displacements and each slab's far face, which DFT holds as they are. r²SCAN+rVV10 in our DFT code (PAW, 480 eV, dipole correction) relaxed up to 6 Å on each side of the interface, and the same atoms of each slab alone, for up to three pairs of endings. The values are those of the pair with the highest work of separation less the cost of its two cuts, which is the potential's less what the bare slabs gain in DFT. Band edges are those of the unstrained bulk crystals in HSE06, plus any spin–orbit shift from r²SCAN in VASP, lined up by the atoms' potentials in each slab's middle, and followed to the interface along any field there.", "check_against_measurements": {"summary": "The valence offsets were compared with published measurements on 103 pairs, whatever face was measured, and the conduction offsets on 40, many of them derived from measured gaps. They were 0.91 and 0.93 eV off (root mean square). Half of the valence offsets were within 0.38 eV, but 19 missed by over 1 eV, and the worst by 3.9 eV. Sorted afterwards, those with a face that is said to be made neutral by a partly filled plane, or with a warning of a field, did no better than predicting no change, and those with a gap of over 6 eV were about 1.2 eV off. The work and the dipole are unchecked. About a fifth of the library was added after this comparison: most of its magnets, ordered alloys and semimetals, every crystal of over 24 atoms, and those with Pr, Nd or a noble gas.", "properties": {"valence offset": {"bar": "missed, with a mean error in a change of 0.92 eV, against a bar of 0.35 and 1.76 for predicting no change", "least_change_taken_as_resolved": "0.95 eV"}, "conduction offset": {"bar": "missed, with a mean error in a change of 0.70 eV, against a bar of 0.35 and 1.42 for predicting no change", "least_change_taken_as_resolved": "0.95 eV"}}}, "known_limit": "Our DFT code often warns that a k-mesh, which is shifted off Γ, lacks the crystal's symmetry. For 107 bulk crystals with that warning, the HSE06 gaps were within 0.1 eV of VASP's. Its effect on the slabs is untested.", "warnings": ["Nothing tests how far the two crystals would react in time, or whether this interface could be grown. Other faces, endings or oxygen contents can give very different values."], "caution": "Some of these results are doubtful; see the notes after them.", "substrate": {"formula": "CaS", "space_group": "Fm-3m", "lattice_lengths_A": [5.684, 5.684, 5.684], "face": "(100)", "cells_in_the_ending": 1, "outer_planes_before_relaxing": "CaS, CaS at 2.8 Å", "on_the_relaxed_bare_face": "each element's outermost atom lies at a depth of 0.0 Å for S and 0.1 Å for Ca", "hse06_gap_eV": 3.4, "r2scan_rvv10_gap_without_spin_orbit_coupling_eV": 2.75, "spin_orbit_coupling_included": false, "bare_ionisation_energy_eV": 5.33, "bare_electron_affinity_eV": 1.93}, "film": {"formula": "Cu2CdGeS4", "space_group": "Pmn2_1", "lattice_lengths_A": [7.665, 6.509, 6.278], "face": "(010)", "cells_in_the_ending": 1, "outer_planes_before_relaxing": "Cu₂S₂, GeS at 1.0 Å, CdS at 1.2 Å", "on_the_relaxed_bare_face": "each element's outermost atom lies at a depth of 0.0 Å for S, 0.7 Å for Cu, 1.1 Å for Ge and 1.2 Å for Cd", "note": "The lattice lengths are the unstrained crystal's, and the bare levels the strained film's.", "hse06_gap_eV": 1.7, "r2scan_rvv10_gap_without_spin_orbit_coupling_eV": 0.82, "spin_orbit_coupling_included": true, "bare_ionisation_energy_eV": 5.87, "bare_electron_affinity_eV": 4.17}, "fit": "2 cells of Cu₂CdGeS₄(010) on 6 of CaS(100), with [100] along [011], in 96.9 Å² and 212 atoms; the film is strained by +4.9% and −4.0% in the plane and −0.8% along its normal", "values": {"valence_offset_eV": 0.58, "conduction_offset_eV": -1.12, "work_of_separation_J_per_m2": 0.44, "shortest_distance_across_A": 2.2, "interface_dipole_eV": 1.12, "alignment": "straddling (type I), with the lower conduction edge in Cu₂CdGeS₄ and the higher valence edge in Cu₂CdGeS₄"}, "standard_errors": {}, "definitions": {"valence_offset_eV": "The film's valence edge less the substrate's.", "conduction_offset_eV": "The film's conduction edge less the substrate's.", "work_of_separation_J_per_m2": "The energy to part the interface into two relaxed slabs, with the film still strained.", "shortest_distance_across_A": "The shortest distance between an atom of the substrate and one of the film.", "interface_dipole_eV": "How far joining raises the film's levels against the substrate's, from where a common vacuum level puts them."}, "search": ["the learned potential PET-MAD, with D3's dispersion, relaxed 32 placings, and has a work of separation of 0.51 J/m² for this one", "CaS ends, before relaxing and in one cell of its face, in CaS, CaS at 2.8 Å", "Cu₂CdGeS₄ ends, before relaxing and in one cell of its face, in Cu₂S₂, GeS at 1.0 Å, CdS at 1.2 Å"], "other_endings": [], "bonding": "shortest distance across 2.20 Å (Cu–S, the film's atom first); contacts within 1.17 times their covalent radii and 0.7 Å of both atoms' shortest: Cu–S 2.1 per nm² at 2.20–2.34 Å, S–Ca 4.1 per nm² at 2.84–3.10 Å, Cu–Ca 2.1 per nm² at 3.51–3.56 Å", "structure": {"cell_A": [[8.039, 0.0, 0.0], [0.0, 12.058, 0.0], [0.0, 0.0, 57.6]], "symbols": "Ca S Ca S Ca S Ca S Ca S Ca S Ca S Ca S Ca S Ca S Ca S Ca S Ca S Ca S Ca S Ca S Ca S Ca S Ca S Ca S Ca S Ca S Ca S Ca S Ca S Ca S Ca S Ca S Ca S Ca S Ca S Ca S Ca S Ca S Ca S Ca S Ca S Ca S Ca S Ca S Ca S Ca S S S Cu Cu S Ge Cd S S Cd Ge S Cu Cu S S S S Cu Cu S Ge Cd S S Cd Ge S Cu Cu S S S S Cu Cu S Ge Cd S S Cd Ge S Cu Cu S S S S Cu Cu S Ge Cd S S Cd Ge S Cu Cu S S S S Cu Cu S Ge Cd S S Cd Ge S Cu Cu S S S S Cu Cu S Ge Cd S S Cd Ge S Cu Cu S S S S Cu Cu S Ge Cd S S Cd Ge S Cu Cu S S S S Cu Cu S Ge Cd S S Cd Ge S Cu Cu S S", "substrate_atoms": 84, "positions_from_the_learned_potential_A": [[0.0, 12.06, 7.07], [2.01, 2.01, 6.99], [2.01, 2.01, 9.83], [0.0, 12.06, 9.87], [0.0, 0.0, 12.69], [2.01, 2.01, 12.69], [2.01, 2.01, 15.53], [0.0, 0.0, 15.53], [0.0, 0.0, 18.37], [2.01, 2.01, 18.37], [2.02, 2.01, 21.19], [8.02, 12.03, 21.24], [0.02, 0.12, 24.12], [2.04, 2.05, 23.89], [0.0, 4.02, 7.07], [2.01, 6.03, 6.99], [2.01, 6.03, 9.83], [0.0, 4.02, 9.87], [0.0, 4.02, 12.69], [2.01, 6.03, 12.69], [2.01, 6.03, 15.53], [0.0, 4.02, 15.53], [0.0, 4.02, 18.37], [2.01, 6.03, 18.37], [2.01, 6.02, 21.2], [0.0, 4.02, 21.17], [0.04, 4.01, 23.98], [2.03, 5.99, 23.95], [0.0, 8.04, 7.07], [2.01, 10.05, 6.99], [2.01, 10.05, 9.83], [0.0, 8.04, 9.87], [0.0, 8.04, 12.69], [2.01, 10.05, 12.69], [2.01, 10.05, 15.53], [0.0, 8.04, 15.53], [0.0, 8.04, 18.37], [2.01, 10.05, 18.37], [1.99, 10.05, 21.22], [8.01, 8.06, 21.22], [0.01, 7.93, 24.05], [1.94, 10.08, 24.05], [4.02, 12.06, 7.07], [6.03, 2.01, 6.99], [6.03, 2.01, 9.83], [4.02, 12.06, 9.87], [4.02, 0.0, 12.69], [6.03, 2.01, 12.69], [6.03, 2.01, 15.53], [4.02, 0.0, 15.53], [4.02, 0.0, 18.37], [6.03, 2.01, 18.37], [6.03, 2.01, 21.22], [4.02, 12.03, 21.24], [4.02, 0.12, 24.11], [6.08, 2.05, 24.0], [4.02, 4.02, 7.07], [6.03, 6.03, 6.99], [6.03, 6.03, 9.83], [4.02, 4.02, 9.87], [4.02, 4.02, 12.69], [6.03, 6.03, 12.69], [6.03, 6.03, 15.53], [4.02, 4.02, 15.53], [4.02, 4.02, 18.37], [6.03, 6.03, 18.37], [6.03, 6.02, 21.22], [4.03, 4.02, 21.17], [4.03, 4.01, 24.01], [6.06, 5.99, 24.02], [4.02, 8.04, 7.07], [6.03, 10.05, 6.99], [6.03, 10.05, 9.83], [4.02, 8.04, 9.87], [4.02, 8.04, 12.69], [6.03, 10.05, 12.69], [6.03, 10.05, 15.53], [4.02, 8.04, 15.53], [4.02, 8.04, 18.37], [6.03, 10.05, 18.37], [6.01, 10.06, 21.26], [4.02, 8.06, 21.21], [4.01, 7.94, 24.02], [5.91, 10.07, 24.41], [0.26, 4.51, 50.6], [4.65, 4.51, 50.61], [0.41, 6.58, 49.85], [4.48, 6.58, 49.86], [6.46, 7.6, 49.74], [6.47, 3.81, 49.53], [2.46, 3.92, 49.42], [2.45, 7.38, 49.32], [6.47, 4.33, 47.31], [6.47, 6.86, 47.28], [2.45, 6.81, 47.15], [2.45, 4.6, 46.95], [0.41, 3.84, 46.25], [4.5, 3.84, 46.25], [0.62, 7.61, 46.13], [4.27, 7.61, 46.12], [0.26, 4.59, 44.09], [4.65, 4.59, 44.08], [0.45, 6.85, 43.97], [4.42, 6.86, 43.96], [6.46, 7.64, 43.24], [6.47, 3.83, 43.02], [2.44, 3.88, 42.94], [2.44, 7.37, 42.91], [6.46, 4.35, 40.84], [6.46, 6.89, 40.82], [2.45, 6.84, 40.73], [2.45, 4.62, 40.51], [0.41, 3.84, 39.79], [4.47, 3.83, 39.79], [0.62, 7.61, 39.67], [4.27, 7.61, 39.67], [0.26, 4.59, 37.63], [4.65, 4.59, 37.63], [0.45, 6.85, 37.51], [4.42, 6.86, 37.5], [6.46, 7.64, 36.78], [6.47, 3.83, 36.57], [2.44, 3.88, 36.48], [2.44, 7.37, 36.45], [6.46, 4.35, 34.38], [6.46, 6.89, 34.36], [2.45, 6.84, 34.27], [2.45, 4.62, 34.05], [0.41, 3.84, 33.33], [4.47, 3.83, 33.33], [0.62, 7.61, 33.21], [4.27, 7.61, 33.21], [0.27, 4.58, 31.16], [4.63, 4.58, 31.15], [0.46, 6.85, 31.06], [4.43, 6.85, 31.06], [6.46, 7.62, 30.38], [6.47, 3.81, 30.14], [2.45, 3.84, 30.02], [2.44, 7.32, 30.01], [6.49, 4.42, 27.94], [6.45, 7.0, 27.94], [2.42, 6.86, 27.81], [2.41, 4.61, 27.52], [0.45, 3.54, 27.42], [4.44, 3.69, 27.42], [0.61, 7.71, 26.86], [4.26, 7.6, 26.81], [0.26, 10.54, 50.6], [4.65, 10.54, 50.61], [0.41, 0.55, 49.85], [4.48, 0.55, 49.86], [6.46, 1.57, 49.74], [6.47, 9.84, 49.53], [2.46, 9.95, 49.42], [2.45, 1.35, 49.32], [6.47, 10.36, 47.31], [6.47, 0.83, 47.28], [2.45, 0.78, 47.15], [2.45, 10.63, 46.95], [0.41, 9.87, 46.25], [4.5, 9.87, 46.25], [0.62, 1.58, 46.13], [4.27, 1.58, 46.12], [0.26, 10.62, 44.09], [4.65, 10.62, 44.08], [0.45, 0.82, 43.97], [4.42, 0.83, 43.96], [6.46, 1.61, 43.24], [6.47, 9.86, 43.02], [2.44, 9.91, 42.94], [2.44, 1.34, 42.91], [6.46, 10.38, 40.84], [6.46, 0.86, 40.82], [2.45, 0.81, 40.73], [2.45, 10.65, 40.51], [0.41, 9.87, 39.79], [4.47, 9.86, 39.79], [0.62, 1.58, 39.67], [4.27, 1.58, 39.67], [0.26, 10.62, 37.63], [4.65, 10.62, 37.63], [0.45, 0.82, 37.51], [4.42, 0.83, 37.5], [6.46, 1.61, 36.78], [6.47, 9.86, 36.57], [2.44, 9.91, 36.48], [2.44, 1.34, 36.45], [6.46, 10.38, 34.38], [6.46, 0.86, 34.36], [2.45, 0.81, 34.27], [2.45, 10.65, 34.05], [0.41, 9.87, 33.33], [4.47, 9.86, 33.33], [0.62, 1.58, 33.21], [4.27, 1.58, 33.21], [0.28, 10.6, 31.17], [4.66, 10.61, 31.17], [0.46, 0.8, 31.07], [4.43, 0.8, 31.05], [6.47, 1.59, 30.35], [6.48, 9.83, 30.11], [2.46, 9.87, 30.03], [2.45, 1.31, 30.02], [6.68, 10.3, 27.96], [6.31, 0.71, 27.98], [2.45, 0.75, 27.85], [2.9, 10.64, 27.63], [1.56, 9.63, 26.17], [4.93, 9.83, 26.55], [0.52, 1.4, 26.87], [4.23, 1.58, 26.76]], "relaxed_positions_A": [[0.0, 12.06, 7.07], [2.01, 2.01, 6.99], [2.01, 2.01, 9.83], [0.0, 12.06, 9.87], [0.0, 0.0, 12.69], [2.01, 2.01, 12.69], [2.01, 2.01, 15.53], [0.0, 0.0, 15.53], [0.0, 0.0, 18.37], [2.01, 2.01, 18.37], [2.02, 2.01, 21.17], [8.02, 12.03, 21.25], [0.02, 0.12, 24.09], [2.04, 2.06, 23.9], [0.0, 4.02, 7.07], [2.01, 6.03, 6.99], [2.01, 6.03, 9.83], [0.0, 4.02, 9.87], [0.0, 4.02, 12.69], [2.01, 6.03, 12.69], [2.01, 6.03, 15.53], [0.0, 4.02, 15.53], [0.0, 4.02, 18.37], [2.01, 6.03, 18.37], [2.01, 6.02, 21.19], [0.0, 4.02, 21.16], [0.04, 4.02, 23.94], [2.03, 5.99, 23.96], [0.0, 8.04, 7.07], [2.01, 10.05, 6.99], [2.01, 10.05, 9.83], [0.0, 8.04, 9.87], [0.0, 8.04, 12.69], [2.01, 10.05, 12.69], [2.01, 10.05, 15.53], [0.0, 8.04, 15.53], [0.0, 8.04, 18.37], [2.01, 10.05, 18.37], [1.99, 10.05, 21.2], [8.02, 8.06, 21.23], [0.01, 7.94, 24.04], [1.95, 10.09, 24.04], [4.02, 12.06, 7.07], [6.03, 2.01, 6.99], [6.03, 2.01, 9.83], [4.02, 12.06, 9.87], [4.02, 0.0, 12.69], [6.03, 2.01, 12.69], [6.03, 2.01, 15.53], [4.02, 0.0, 15.53], [4.02, 0.0, 18.37], [6.03, 2.01, 18.37], [6.03, 2.01, 21.21], [4.03, 12.04, 21.24], [4.02, 0.12, 24.08], [6.08, 2.05, 24.02], [4.02, 4.02, 7.07], [6.03, 6.03, 6.99], [6.03, 6.03, 9.83], [4.02, 4.02, 9.87], [4.02, 4.02, 12.69], [6.03, 6.03, 12.69], [6.03, 6.03, 15.53], [4.02, 4.02, 15.53], [4.02, 4.02, 18.37], [6.03, 6.03, 18.37], [6.03, 6.02, 21.21], [4.03, 4.02, 21.17], [4.02, 4.02, 23.98], [6.06, 5.99, 24.05], [4.02, 8.04, 7.07], [6.03, 10.05, 6.99], [6.03, 10.05, 9.83], [4.02, 8.04, 9.87], [4.02, 8.04, 12.69], [6.03, 10.05, 12.69], [6.03, 10.05, 15.53], [4.02, 8.04, 15.53], [4.02, 8.04, 18.37], [6.03, 10.05, 18.37], [6.01, 10.06, 21.23], [4.02, 8.06, 21.21], [4.01, 7.95, 24.01], [5.92, 10.07, 24.42], [0.26, 4.49, 50.63], [4.66, 4.49, 50.64], [0.41, 6.56, 49.88], [4.48, 6.56, 49.88], [6.47, 7.58, 49.77], [6.48, 3.79, 49.56], [2.46, 3.9, 49.45], [2.45, 7.36, 49.35], [6.48, 4.31, 47.34], [6.47, 6.84, 47.31], [2.46, 6.79, 47.17], [2.46, 4.58, 46.98], [0.41, 3.82, 46.28], [4.51, 3.82, 46.28], [0.63, 7.59, 46.16], [4.28, 7.59, 46.15], [0.26, 4.58, 44.12], [4.65, 4.58, 44.11], [0.45, 6.83, 44.0], [4.43, 6.84, 43.99], [6.47, 7.62, 43.27], [6.47, 3.81, 43.05], [2.45, 3.86, 42.97], [2.44, 7.35, 42.94], [6.47, 4.33, 40.87], [6.47, 6.87, 40.85], [2.46, 6.82, 40.76], [2.45, 4.61, 40.54], [0.41, 3.82, 39.82], [4.48, 3.81, 39.82], [0.63, 7.59, 39.7], [4.28, 7.59, 39.7], [0.26, 4.58, 37.66], [4.65, 4.58, 37.66], [0.45, 6.83, 37.54], [4.43, 6.84, 37.53], [6.47, 7.62, 36.81], [6.47, 3.81, 36.6], [2.45, 3.86, 36.51], [2.44, 7.35, 36.48], [6.47, 4.33, 34.41], [6.47, 6.87, 34.39], [2.46, 6.82, 34.3], [2.45, 4.61, 34.08], [0.41, 3.82, 33.36], [4.48, 3.81, 33.36], [0.63, 7.59, 33.24], [4.28, 7.59, 33.24], [0.27, 4.57, 31.19], [4.64, 4.57, 31.18], [0.45, 6.84, 31.08], [4.43, 6.84, 31.07], [6.46, 7.61, 30.39], [6.47, 3.8, 30.15], [2.45, 3.84, 30.02], [2.44, 7.3, 30.03], [6.49, 4.42, 27.95], [6.45, 7.0, 27.92], [2.42, 6.86, 27.83], [2.42, 4.61, 27.53], [0.47, 3.53, 27.44], [4.44, 3.69, 27.44], [0.62, 7.74, 26.88], [4.25, 7.6, 26.82], [0.26, 10.52, 50.63], [4.66, 10.52, 50.64], [0.41, 0.54, 49.88], [4.48, 0.53, 49.88], [6.47, 1.55, 49.77], [6.48, 9.82, 49.56], [2.46, 9.93, 49.45], [2.45, 1.33, 49.35], [6.48, 10.34, 47.34], [6.47, 0.82, 47.31], [2.46, 0.76, 47.17], [2.46, 10.61, 46.98], [0.41, 9.85, 46.28], [4.51, 9.85, 46.28], [0.63, 1.56, 46.16], [4.28, 1.56, 46.15], [0.26, 10.6, 44.12], [4.65, 10.61, 44.11], [0.45, 0.8, 44.0], [4.43, 0.81, 43.99], [6.47, 1.59, 43.27], [6.47, 9.84, 43.05], [2.45, 9.89, 42.97], [2.44, 1.32, 42.94], [6.47, 10.36, 40.87], [6.47, 0.84, 40.85], [2.46, 0.79, 40.76], [2.45, 10.63, 40.54], [0.41, 9.85, 39.82], [4.48, 9.84, 39.82], [0.63, 1.56, 39.7], [4.28, 1.56, 39.7], [0.26, 10.6, 37.66], [4.65, 10.61, 37.66], [0.45, 0.8, 37.54], [4.43, 0.81, 37.53], [6.47, 1.59, 36.81], [6.47, 9.84, 36.6], [2.45, 9.89, 36.51], [2.44, 1.32, 36.48], [6.47, 10.36, 34.41], [6.47, 0.84, 34.39], [2.46, 0.79, 34.3], [2.45, 10.63, 34.08], [0.41, 9.85, 33.36], [4.48, 9.84, 33.36], [0.63, 1.56, 33.24], [4.28, 1.56, 33.24], [0.29, 10.59, 31.2], [4.66, 10.6, 31.2], [0.44, 0.8, 31.08], [4.44, 0.79, 31.06], [6.46, 1.59, 30.36], [6.49, 9.84, 30.13], [2.45, 9.85, 30.04], [2.44, 1.3, 30.05], [6.68, 10.31, 27.99], [6.3, 0.72, 27.96], [2.44, 0.75, 27.86], [2.92, 10.64, 27.67], [1.62, 9.64, 26.17], [4.96, 9.81, 26.54], [0.52, 1.39, 26.88], [4.22, 1.58, 26.76]], "largest_force_eV_per_A": 0.052}, "notes_on_the_results": {"warnings": ["The joined cell has rearranged, moving an atom of Cu in Cu₂CdGeS₄ by 1.4 Å, and another search could end elsewhere."]}, "run_times": ["structure search with the learned potential PET-MAD and D3 (212 atoms): 346 s on 16 vCPUs (Intel Xeon).", "r²SCAN+rVV10 potentials and edges of a bulk crystal in our DFT code, 2 runs (2 to 16 atoms): 4 to 12 s each on 16 vCPUs (AMD EPYC).", "HSE06 band edges of a bulk crystal in our DFT code, 2 runs (2 to 16 atoms): 10 to 14 s each on 16 vCPUs (AMD EPYC, Intel Xeon).", "r²SCAN+rVV10 relaxation of a slab in our DFT code, 3 runs (84 to 212 atoms): 34 to 1,249 s each on 16 vCPUs (AMD EPYC, Intel Xeon).", "r²SCAN+rVV10 single point of a slab in our DFT code, 3 runs (84 to 212 atoms): 52 to 1,022 s each on 16 vCPUs (AMD EPYC, Intel Xeon)."]}